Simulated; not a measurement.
{"title": "Diffusion of Os through Ni₃Si, as an interstitial", "series": ["Guests in Ni₃Si, between the sites", "Os in silicides, between the sites"], "method": "Plane-wave PAW DFT in our DFT code, in a neutral periodic cell of the ideal crystal, of fixed size, at 0 K, with no zero-point energy or spin–orbit coupling. The learned potential PET-MAD-S 1.6 proposed starting structures, and gives none of the values. r²SCAN relaxed them with quicker settings: a 2×2×2 k-mesh, a smearing of 0.2 eV, coarser grids, larger cores for a host's late metals, and plane waves that fade out around 390 eV. r²SCAN's energies are single points at those structures, on a 7×7×7 mesh (interpolated from a coarser one) with that cutoff at 570 eV and a search for lower electronic and magnetic states, and are extrapolated from a smearing of 0.1 eV to none. PBEsol, RPBE and optB86b-vdW gave single points on the coarse mesh, with spin only where r²SCAN has moments and with those structures stretched to each one's own lattice, and take r²SCAN's correction for the mesh.", "search": "The potential found 12 forms and tried 94 paths between them. r²SCAN then made 36 relaxations, screened the saddles that could matter by single points, and made 25 climbing-image elastic bands, from bent starts. No saddle's vibrations were calculated. The search lets the guest push out a host atom that stays near, but adds no other defect to the ideal crystal. This is diffusion through the perfect lattice, while in a real film grain boundaries are often much faster.", "definitions": "The migration barrier is the highest saddle of the lowest path found on which the guest can travel without end, over the defect's lowest form. The highest saddle over the guest's own element is the solution energy plus the barrier. The guest comes from hexagonal close-packed Os. A relaxation volume is by how much the defect would swell a free crystal, and directions are on the conventional cell's three axes.", "known_errors": "Interstitials' barriers in compounds haven't been checked against measurements. In tests, a final mesh 1.6 times as dense moved 9 barriers by 0.01 eV on average (0.4% of their size, and 0.03 eV at most), and 21 vacancies' formation energies by 0.03 eV on average (1.4% of their size, and 0.13 eV at most). Cells of twice the size moved 14 barriers by 0.09 eV on average (3.0% of their size, and 0.39 eV at most), and 12 vacancies' formation energies by 0.07 eV on average (2.3% of their size, and 0.29 eV at most). VASP in our DFT code's place moved 7 barriers by 0.01 eV on average (0.3% of their size, and 0.02 eV at most), and 4 vacancies' formation energies by 0.01 eV on average (0.3% of their size, and 0.02 eV at most). The search can miss a lower path or form. Of 53 routes that a test searched again, twice as hard and with other potentials, 4 ended with a saddle or a resting form over 0.1 eV lower, and 2 with one that much higher, by up to 23% of the barrier. ", "doubts": ["Some of these results are doubtful; see the notes after them."], "host": {"name": "Ni₃Si", "structure": "Cu₃Au type", "space_group": "Pm-3m (221)", "r²SCAN lattice constants, Å": [3.464, 3.464, 3.464], "r²SCAN bulk modulus, GPa": 240, "supercell": "108 sites, at least 10.39 Å from their images", "formation energy, eV per atom": {"r²SCAN": -0.43, "PBEsol": -0.53, "RPBE": -0.43, "optB86b-vdW": -0.45}, "r²SCAN mean Bader charges, e": {"Ni": -0.16, "Si": 0.47}, "r²SCAN chemical potentials, in eV from the pure elements'": {"Ni-rich": {"Ni": 0.0, "Si": -1.74}, "Si-rich": {"Ni": -0.58, "Si": 0.0}}}, "values": {"migration barrier, eV": {"r²SCAN": 1.27, "PBEsol": 1.25, "RPBE": 0.98, "optB86b-vdW": 1.07}, "solution energy, eV": {"r²SCAN": 4.87, "PBEsol": 4.91, "RPBE": 4.28, "optB86b-vdW": 4.52}, "highest saddle over the guest's own element, eV": {"r²SCAN": 6.14, "PBEsol": 6.16, "RPBE": 5.25, "optB86b-vdW": 5.59}, "directions": "That barrier is for travel within the (0 1 0) plane or any equivalent.", "migration barrier in all three dimensions, eV": {"r²SCAN": 1.46, "PBEsol": 1.47, "RPBE": 1.27, "optB86b-vdW": 1.34}, "agreement": "r²SCAN, PBEsol, RPBE and optB86b-vdW put the migration barrier from 0.98 to 1.27 eV, a spread of 23% of r²SCAN's value."}, "rates": {"about": "Each is log₁₀ of a rate in s⁻¹, as ν exp(−E/kT) with that functional's energy. ν is 2.1 THz, the frequency in a sine-shaped well of the limiting hop's r²SCAN height, length and mass. That leaves out the entropy and the number of equivalent hops, which can add two or more decades, and an error of 0.1 eV is 0.75 decades at 400 °C.", "one interstitial's passages over the highest saddle": {"100 °C": {"r²SCAN": -4.8, "PBEsol": -4.6, "RPBE": -0.9, "optB86b-vdW": -2.2}, "400 °C": {"r²SCAN": 2.8, "PBEsol": 2.9, "RPBE": 5.0, "optB86b-vdW": 4.3}, "800 °C": {"r²SCAN": 6.4, "PBEsol": 6.4, "RPBE": 7.7, "optB86b-vdW": 7.3}}}, "the lowest form, in r²SCAN": {"form": "The guest is on a site of Ni, 0.05 Å from its centre. Empty or shared site: Ni (3.4 Å from the guest). An atom of Ni (2.5 Å from the guest) lies off the sites, 2.02 Å from an atom of Ni. An atom of Ni (4.5 Å from the guest) lies off the sites, 2.02 Å from an atom of Ni.", "guest's nearest atoms' distances, Å": {"Ni": [2.47, 2.5, 2.5, 2.54, 2.54, 2.54, 2.54, 2.58, 2.58], "Si": [2.51, 2.51, 2.52, 2.52]}, "guest's Bader charge, e": -0.67, "guest's Bader volume, Å³": 15.6, "guest's moment, μB": 0.0, "relaxation volume, Å³": 23.7, "atoms around the guest (x y z from it, Å)": "Ni -2.47 0.00 0.00; Ni 1.80 0.00 -1.74; Ni 1.80 0.00 1.74; Si 1.81 -1.74 0.00; Si 1.81 1.74 0.00; Si -1.57 -1.96 0.00; Si -1.57 1.96 0.00; Ni 0.08 -1.78 -1.81; Ni 0.08 -1.78 1.81; Ni 0.08 1.78 -1.81; Ni 0.08 1.78 1.81; Ni -1.59 0.00 -2.03; Ni -1.59 0.00 2.03; Ni 0.11 -3.49 0.00; Ni 0.11 3.49 0.00"}, "the highest saddle, in r²SCAN": {"on a hop in which": "the guest moves 1.88 Å, an atom of Ni moves 1.72 Å and an atom of Ni moves 1.63 Å", "guest's nearest atoms' distances, Å": {"Ni": [2.21, 2.21, 2.35, 2.35, 2.59, 2.59], "Si": [2.26, 2.26]}, "guest's Bader charge, e": -1.17, "guest's Bader volume, Å³": 17.0, "guest's moment, μB": 0.0, "relaxation volume, Å³": 27.8, "atoms around the guest (x y z from it, Å)": "Ni 0.00 0.40 2.17; Ni 0.00 -2.17 -0.40; Si 2.16 0.46 -0.46; Si -2.16 0.46 -0.46; Ni 0.00 0.47 -2.31; Ni 0.00 2.31 -0.47; Ni 1.72 -1.37 1.37; Ni -1.72 -1.37 1.37; Ni -1.70 2.04 1.32; Ni 1.70 2.04 1.32; Ni 1.70 -1.32 -2.04; Ni -1.70 -1.32 -2.04"}, "path": {"about": "Energies here are r²SCAN's with the quicker settings, over form A, which is the lowest with the final ones. These hops can be repeated without end, and each round advances the guest by 2.45 Å along [1 0 1] on average.", "forms": {"A": {"energy, eV": 0.0, "form": "The guest is on a site of Ni, 0.05 Å from its centre. Empty or shared site: Ni (3.4 Å from the guest). An atom of Ni (2.5 Å from the guest) lies off the sites, 2.02 Å from an atom of Ni. An atom of Ni (4.5 Å from the guest) lies off the sites, 2.02 Å from an atom of Ni."}, "B": {"energy, eV": 1.25, "form": "The guest lies off the sites, 0.99 Å from the nearest. Empty or shared site: Ni (1.0 Å from the guest). An atom of Ni lies off the sites, 2.13 Å from the guest."}, "C": {"energy, eV": 0.5, "form": "The guest is on a site of Ni, 0.41 Å from its centre. Empty or shared site: Ni (2.8 Å from the guest). An atom of Ni (2.3 Å from the guest) lies off the sites, 2.02 Å from an atom of Ni. An atom of Ni (3.6 Å from the guest) lies off the sites, 2.02 Å from an atom of Ni."}, "D": {"energy, eV": 0.29, "form": "The guest is on a site of Ni, 0.04 Å from its centre. Empty or shared site: Ni (3.5 Å from the guest). An atom of Ni (3.7 Å from the guest) lies off the sites, 2.03 Å from an atom of Ni. An atom of Ni (3.7 Å from the guest) lies off the sites, 2.03 Å from an atom of Ni."}}, "hops": [{"from": "B", "to": "C", "in which": "an atom of Ni moves 0.93 Å", "top, eV": 1.25}, {"from": "C", "to": "D", "in which": "an atom of Ni moves 1.06 Å", "top, eV": 0.7}, {"from": "D", "to": "C", "in which": "an atom of Ni moves 1.06 Å", "top, eV": 0.7}, {"from": "C", "to": "C", "in which": "the guest moves 1.88 Å, an atom of Ni moves 1.72 Å and an atom of Ni moves 1.63 Å", "top, eV": 1.37}, {"from": "C", "to": "B", "in which": "an atom of Ni moves 0.93 Å", "top, eV": 1.25}]}, "notes_on_the_results": {"doubts": ["The search stopped with hops still untried that might give a lower path."]}, "run_times": ["r²SCAN relaxation of the perfect supercell, in our DFT code (108 atoms): 38 s on 16 vCPUs (AMD EPYC).", "r²SCAN single points at the full cutoff, on the fine mesh with a search for lower electronic states, and on the coarse mesh, in our DFT code, 6 runs (108 to 109 atoms): 39 to 89 s each on one H100.", "single points in PBEsol, RPBE, optB86b-vdW, in our DFT code, 2 runs (108 to 109 atoms): 30 to 60 s each on one H100.", "relaxations of a reference crystal or molecule in each functional, in our DFT code, 8 runs (1 to 8 atoms): 9 to 31 s each on 8 vCPUs (AMD EPYC, AMD EPYC 9755).", "a search for forms and paths with the learned potential PET-MAD-S 1.6, which only proposes structures (109 atoms): 2,209 s on 8 vCPUs (Intel Xeon).", "a stretch of the search for the lowest path, which is many r²SCAN relaxations and elastic bands, in our DFT code (109 atoms): 1,586 s on one H100."]}